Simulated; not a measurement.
{"formula": "LiGdS2", "space_group": "I4_1/amd", "property": "effective masses", "method": {"name": "r²SCAN without spin–orbit coupling or phonons, as the bare bands' conductivity masses, averaged over each edge's carriers at 300 K", "program": "The DFT code and BoltzTraP2 26.3.1", "known_error": "We have no test on magnets, whose masses depend strongly on the functional."}, "notes": ["A carrier's mass is the harmonic mean over directions.", "The distance to the next band is the least at one k-point, among the states within 0.1 eV of the edge.", "Spin–orbit coupling on its heavy atoms can change the masses markedly.", "The moments are held in their order, which a real crystal may have lost at 300 K. Another order, even of nearly the same energy, can halve or double a heavy mass.", "The remaining notes are on the crystal's structure and ground state.", "The gap in r²SCAN is typically 20 to 30% too narrow, by our tests.", "r²SCAN can choose the wrong magnetic order, or give one to a crystal that really has none."], "values": {"electron_mass_mₑ": 0.74, "electron_masses_by_direction_mₑ": {"in the ab plane": 0.83, "along c": 0.61}, "electron_density_of_states_mass_mₑ": 1.9, "effective_density_of_conduction_states_at_300_K_per_cm3": 6.8e+19, "distance_to_the_next_conduction_band_of_its_spin_eV": 0.0, "hole_mass_mₑ": 1.1, "hole_masses_by_direction_mₑ": {"in the ab plane": 1.0, "along c": 1.3}, "hole_density_of_states_mass_mₑ": 1.6, "effective_density_of_valence_states_at_300_K_per_cm3": 5e+19, "distance_to_the_next_valence_band_of_its_spin_eV": 0.0}, "structure": {"origin_choice": 2, "cell": {"a": 5.485, "c": 11.28}, "sites": [["Li", "4a", 0, 0.75, 0.125], ["Gd", "4b", 0, 0.25, 0.375], ["S", "8e", 0, 0.25, 0.1306]], "relaxed_in": "r²SCAN", "starting_structure": "a guess, made by putting other elements into another crystal's structure, and relaxing or resizing it with learned potentials"}, "ground_state": {"method": "r²SCAN", "program": "dft", "energy_above_hull_meV_per_atom": 0, "magnetic_order": "antiferromagnetic"}, "notes_on_the_results": {"notes": ["Two bands of one spin meet at the conduction bottom, to within 5 meV.", "The magnetic cell is twice as large as the crystal's primitive cell. That folds the bands, so the next band can be the same one, brought from another wavevector."]}, "run_times": {"this_property": ["r²SCAN single point with band energies, 7 runs (16 atoms, 128 k-points, spin-polarised): from 11 s (bands at 60 k-points) to 76 s (bands at 320 k-points) on 16 vCPUs, summing to 4.2 min.", "BoltzTraP2, band interpolation and Boltzmann transport (16 atoms, 16 bands, 665 irreducible k-points): 47 s on 4 vCPUs (AMD EPYC).", "Together these used 70 vCPU-minutes."]}}